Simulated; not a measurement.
{"subject": "Segregation of Ru to the Σ5 (310)[001] symmetric tilt boundary of Rh (fcc)", "series": ["Guests at the Σ5 (310)[001] symmetric tilt boundary of Rh (fcc), in which the guest changes", "Ru at the grain boundaries of Rh (fcc), in which the boundary changes", "Ru at the Σ5 (310)[001] symmetric tilt boundary of fcc metals, in which the host changes"], "method": "Plane-wave PAW r²SCAN, at a cutoff of 450 eV, with no spin–orbit coupling, zero-point energy or entropy. The periodic cell has 152 sites and one guest for every 0.91 nm² of the boundary, 9.7 Å from its images. Its size is fixed, and its second boundary, whose atoms are held, is 11.8 Å away. The learned potential PET-MAD proposed forms at the boundary from 21 starts. r²SCAN relaxed 6 of those forms, mostly the likeliest to be lowest. The perfect crystal, in a cell of 108 sites, was searched likewise. The starts had the guest both on sites and in holes, and an atom that it replaces goes to the perfect crystal. A guest beside a vacancy wasn't tried, and a large one may lie lower there. Relaxations ran to 0.015 eV/Å, looser than the program's default, on 4 k-points with a Gaussian smearing of 0.25 eV. Each energy is a single point on 28 k-points, at a smearing of 0.15 eV, with a search for lower electronic states, extrapolated to no smearing. In those the program solves a few k-points and interpolates to the rest, which isn't its default, and the search's trials take a coarser mesh. The other cells' meshes are about as dense. The other methods are such single points on r²SCAN's lowest structures, scaled to their own volume of Rh: PBEsol (360 eV, lengths × 0.9943) and RPBE (360 eV, lengths × 1.0142). Neighbours are an element's atoms up to 1.25 times as far as its nearest. A segregation energy is a form's energy less that of the guest's lowest form in the perfect crystal, so a negative one means that the boundary binds it. Whether the guest would dissolve or precipitate isn't tested.", "known_errors": "In our tests on 14 cases in metals, twice the area moved the lowest segregation energy by 0.04 eV on average (6% of the mean size, and at most 0.20 eV), and the change in the work of separation by 0.05 eV on average (5% of the mean size, and at most 0.39 eV). Harder searches on other potentials found a form over 0.05 eV lower, in the bulk or at the boundary, in none of 40 random cases, and on the faces in 1 of 40.", "lab_check": "This sort missed its lab check, of segregation energies in metals. Differences between guests' enthalpies in one metal were off by 0.43 eV, or 139% of their measured size. The median of three of our higher-energy boundaries stood for a polycrystal. Ours is the lowest site's energy at 0 K, while a measurement is made hot, and averages over many sites.", "clean_boundary": {"method": "r²SCAN", "crystal": "fcc", "sigma": 5, "disorientation_deg": 36.87, "energy_J_m2": 1.458, "excess_volume_A": 0.35, "work_of_separation_J_m2": 4.14, "roomiest_hole_radius_A": 2.08, "roomiest_hole_radius_in_the_bulk_A": 1.9, "repeat_in_coincidence_cells": 1, "found_by": "A search of 3,467 trials on interatomic potentials, ranked by the learned PET-MAD, varied the grains' slide, the boundary's number of atoms and its repeat, at the crystal's composition. r²SCAN relaxed the lowest candidates, and this is the lowest of those that ended soundly, or the simplest that ties with it."}, "in_the_perfect_crystal": [{"form": "in place of Rh", "r²SCAN": {"site_without_the_guest": {"neighbours": "12 Rh at a mean 2.69 Å", "Voronoi_volume_A3": 13.7}, "guest_to_neighbours_A": {"Rh": [2.67, 2.67, 2.67, 2.67, 2.67, 2.67, 2.67, 2.67, 2.67, 2.67, 2.67, 2.67]}, "guest_Voronoi_volume_A3": 13.5, "largest_move_of_the_host_A": 0.01, "guest_Bader_charge_e": 0.25}}], "at_the_boundary": [{"form": "in place of Rh, 3.5 Å from the plane (the tightest site)", "such_places_per_nm2": 8.76, "r²SCAN": {"site_without_the_guest": {"neighbours": "12 Rh at a mean 2.68 Å", "Voronoi_volume_A3": 13.7}, "guest_to_neighbours_A": {"Rh": [2.61, 2.61, 2.67, 2.67, 2.68, 2.68, 2.68, 2.68, 2.68, 2.68, 2.69, 2.72]}, "guest_Voronoi_volume_A3": 13.5, "largest_move_of_the_host_A": 0.03, "guest_Bader_charge_e": 0.27, "segregation_energy_eV": -0.09}}, {"form": "in place of Rh, 2.3 Å from the plane", "such_places_per_nm2": 8.76, "r²SCAN": {"site_without_the_guest": {"neighbours": "11 Rh at a mean 2.67 Å", "Voronoi_volume_A3": 14.2}, "guest_to_neighbours_A": {"Rh": [2.58, 2.58, 2.66, 2.66, 2.66, 2.66, 2.67, 2.69, 2.7, 2.71, 2.71]}, "guest_Voronoi_volume_A3": 14.0, "largest_move_of_the_host_A": 0.03, "guest_Bader_charge_e": 0.25, "segregation_energy_eV": 0.01}}, {"form": "in place of Rh, 1.8 Å from the plane", "such_places_per_nm2": 8.76, "r²SCAN": {"site_without_the_guest": {"neighbours": "10 Rh at a mean 2.64 Å", "Voronoi_volume_A3": 14.3}, "guest_to_neighbours_A": {"Rh": [2.44, 2.58, 2.58, 2.61, 2.62, 2.62, 2.66, 2.66, 2.7, 2.7]}, "guest_Voronoi_volume_A3": 14.0, "largest_move_of_the_host_A": 0.04, "guest_Bader_charge_e": 0.25, "segregation_energy_eV": 0.02}}, {"form": "in place of Rh, 2.9 Å from the plane", "such_places_per_nm2": 8.76, "r²SCAN": {"site_without_the_guest": {"neighbours": "12 Rh at a mean 2.69 Å", "Voronoi_volume_A3": 13.8}, "guest_to_neighbours_A": {"Rh": [2.59, 2.63, 2.66, 2.66, 2.69, 2.69, 2.69, 2.69, 2.7, 2.7, 2.71, 2.71]}, "guest_Voronoi_volume_A3": 13.5, "largest_move_of_the_host_A": 0.03, "guest_Bader_charge_e": 0.24, "segregation_energy_eV": 0.03}}, {"form": "in place of Rh, 0.6 Å from the plane", "such_places_per_nm2": 8.76, "r²SCAN": {"site_without_the_guest": {"neighbours": "9 Rh at a mean 2.63 Å", "Voronoi_volume_A3": 14.4}, "guest_to_neighbours_A": {"Rh": [2.42, 2.55, 2.55, 2.56, 2.58, 2.67, 2.68, 2.68, 2.69]}, "guest_Voronoi_volume_A3": 13.9, "largest_move_of_the_host_A": 0.05, "guest_Bader_charge_e": 0.21, "segregation_energy_eV": 0.05}}, {"form": "in place of Rh, 1.0 Å from the plane (the roomiest site)", "such_places_per_nm2": 8.76, "r²SCAN": {"site_without_the_guest": {"neighbours": "11 Rh at a mean 2.78 Å", "Voronoi_volume_A3": 16.0}, "guest_to_neighbours_A": {"Rh": [2.65, 2.68, 2.68, 2.68, 2.7, 2.7, 2.71, 2.71, 2.71, 2.71]}, "guest_Voronoi_volume_A3": 15.6, "largest_move_of_the_host_A": 0.05, "guest_Bader_charge_e": 0.24, "segregation_energy_eV": 0.27}}], "lowest_form": {"segregation_energy_eV": {"r²SCAN": -0.09, "PBEsol": -0.09, "RPBE": -0.08}, "agreement": "The methods agree on the sign. In r²SCAN, PBEsol and RPBE the boundary binds the guest. They span 0.01 eV, or 11% of the largest."}, "cohesion": {"method": "The cell is parted at the weakest cut that was found for the clean boundary (others may be as weak) by 13 Å of vacuum, with a dipole correction, and relaxed. The change in the work of separation is the guest's energy on the faces less that in its lowest form at the boundary (Rice and Wang's measure), so a positive one strengthens it and a negative one embrittles it. This is ideal brittle parting, with no plasticity, and it matters only as far as the guest gathers there. r²SCAN relaxed 3 of the potential's forms on the faces.", "lab_check": "This sort passed its lab check, of the sign of a guest's effect on cohesion in metals. Most of those measurements are loose, and the size of the change is unchecked.", "with_the_guest_in_its_lowest_form_on_or_just_under_either_face": {"form": "in place of Rh, 2.8 Å beneath the outermost plane of a face", "r²SCAN": {"site_without_the_guest": {"neighbours": "12 Rh at a mean 2.67 Å", "Voronoi_volume_A3": 13.5}, "guest_to_neighbours_A": {"Rh": [2.61, 2.64, 2.65, 2.65, 2.65, 2.65, 2.67, 2.68, 2.68, 2.68, 2.68, 2.7]}, "guest_Voronoi_volume_A3": 13.3, "largest_move_of_the_host_A": 0.04, "guest_Bader_charge_e": 0.28, "change_in_work_function_eV": -0.02, "segregation_energy_eV": -0.09}, "change_in_work_of_separation_eV_per_guest": {"r²SCAN": 0.0, "PBEsol": 0.0, "RPBE": 0.0}, "at_this_coverage": {"r²SCAN": {"J_m2": 0.0, "percent_of_the_clean_work": 0.0}}, "agreement": "In r²SCAN, PBEsol and RPBE the value is within 0.05 eV of zero."}, "with_the_guest_left_where_that_cut_finds_it": "the same form"}, "structure": {"about": "The lowest form at the boundary, relaxed in r²SCAN, in Å, from the guest outwards. The boundary is normal to z.", "cell": [[7.601, 6.009, 0.0], [-7.601, 6.009, 0.0], [0.0, 0.0, 23.541]], "atoms": "Ru 0.00 0.00 0.00; Rh 1.89 0.59 1.70; Rh -1.89 0.59 1.70; Rh 0.00 2.38 1.19; Rh 0.00 1.17 -2.40; Rh -1.89 -0.62 -1.79; Rh 1.89 -0.62 -1.79; Rh 1.89 1.79 -0.64; Rh -1.89 1.79 -0.64; Rh 1.89 -1.81 0.60; Rh -1.89 -1.81 0.60; Rh 0.00 -2.40 -1.22; Rh 0.00 -1.18 2.45; Rh 0.00 3.60 -1.22; Rh -3.80 0.00 -0.02; Rh 3.81 0.00 -0.02; Rh 0.00 -3.62 1.20; Rh 0.00 -1.22 -3.62; Rh 1.90 -0.11 4.05; Rh -1.90 -0.11 4.05; Rh 1.90 2.91 2.88; Rh -1.90 2.91 2.88; Rh 1.90 -3.10 2.88; Rh -1.90 -3.10 2.88; Rh -1.90 0.57 -4.19; Rh 1.90 0.57 -4.19; Rh 1.90 4.19 0.61; Rh -1.90 4.19 0.61; Rh 3.80 2.40 1.20; Rh -3.80 2.40 1.20; Rh -3.80 1.19 -2.42; Rh 3.80 1.19 -2.42; Rh 3.79 -2.41 -1.22; Rh -3.80 -2.41 -1.22; Rh -1.90 -4.21 -0.64; Rh 1.90 -4.21 -0.64; Rh -1.90 2.99 -3.04; Rh 1.90 2.99 -3.04; Rh -1.90 -3.01 -3.04; Rh 1.90 -3.01 -3.04; Rh -3.80 -1.20 2.47; Rh 3.80 -1.20 2.47; Rh 0.00 1.80 4.45; Rh 0.00 2.38 -4.83; Rh -3.80 -1.22 -3.62; Rh 3.81 -1.22 -3.62; Rh 0.00 -4.83 -2.42; Rh 0.00 4.83 2.49; Rh 0.00 -0.62 5.74; Rh 5.70 0.59 1.70; Rh -5.70 0.59 1.70; Rh 0.00 4.78 -3.62; Rh 0.00 6.01 -0.02; Rh -5.70 -0.62 -1.80; Rh 5.70 -0.62 -1.80; Rh 0.00 -3.63 -4.82; Rh 0.00 -0.02 -6.04; Rh -1.90 -1.82 -5.45; Rh 1.91 -1.82 -5.45; Rh 1.90 -2.42 5.23; Rh -1.90 -2.42 5.23; Rh 3.79 1.79 4.45; Rh -3.80 1.79 4.45; Rh 0.00 -4.21 4.45; Rh -3.80 2.38 -4.82; Rh 3.80 2.38 -4.82; Rh 1.90 3.59 5.23; Rh -1.90 3.59 5.23; Rh 1.90 1.18 6.32; Rh -1.90 1.18 6.32; Rh 3.80 -0.62 5.73; Rh -3.80 -0.62 5.73; Rh 5.70 -0.11 4.05; Rh -5.70 -0.11 4.05; Rh -1.90 1.79 -6.54; Rh 1.90 1.79 -6.54; Rh -5.70 0.57 -4.19; Rh 5.70 0.57 -4.19; Rh -3.80 -0.02 -6.04; Rh -1.90 4.19 -5.45; Rh 3.80 -0.02 -6.04; Rh 1.90 4.19 -5.45; Rh 0.00 2.99 6.95; Rh 0.00 -3.02 6.95; Rh 0.00 -2.43 -7.31; Rh 0.00 5.39 5.73; Rh -1.90 -1.21 7.58; Rh 1.90 -1.21 7.58; Rh -1.90 -0.53 -7.72; Rh 1.90 -0.53 -7.72; Rh -1.90 -4.22 -6.54; Rh 1.90 -4.22 -6.54; Rh 0.00 3.57 -7.31; Rh 0.00 0.59 8.15; Rh 3.80 2.99 6.95; Rh -3.80 2.99 6.95; Rh 0.00 5.99 -6.04; Rh 5.70 1.18 6.32; Rh -5.70 1.18 6.32; Rh -3.80 -2.43 -7.31; Rh 3.80 -2.43 -7.31; Rh -3.80 0.59 8.15; Rh 3.80 0.59 8.15; Rh 1.90 2.38 8.73; Rh -1.90 2.38 8.73; Rh 0.00 0.57 -9.29; Rh -1.90 2.47 -8.89; Rh 1.90 2.48 -8.89; Rh 0.00 -1.82 9.35; Rh -5.70 -1.21 7.58; Rh 5.70 -1.21 7.58; Rh -5.70 -0.53 -7.72; Rh 5.70 -0.53 -7.72; Rh 1.90 -3.63 8.73; Rh -1.90 -3.63 8.73; Rh -1.90 -3.53 -8.89; Rh 1.90 -3.53 -8.89; Rh 0.00 -5.42 8.15; Rh -3.80 0.57 -9.29; Rh 3.80 0.57 -9.29; Rh -1.90 -0.01 9.97; Rh 1.90 -0.01 9.97; Rh 0.00 4.19 9.35; Rh -3.80 -1.82 9.35; Rh 3.80 -1.82 9.35; Rh -1.90 -1.22 -10.07; Rh 1.90 -1.22 -10.07; Rh 0.00 1.78 10.55; Rh 0.00 -5.44 -9.29; Rh 0.00 2.98 -10.57; Rh 0.00 -3.03 -10.57; Rh 3.80 1.78 10.55; Rh -3.80 1.78 10.55; Rh 0.00 -4.23 10.55; Rh -1.90 1.19 -11.16; Rh 1.90 1.19 -11.16; Rh -5.70 -0.01 9.97; Rh 5.70 -0.01 9.97; Rh 1.90 -2.43 11.13; Rh -1.90 -2.43 11.13; Rh -3.80 2.98 -10.57; Rh 3.80 2.98 -10.57; Rh -5.70 -1.22 -10.07; Rh 5.70 -1.22 -10.07; Rh 0.00 -0.63 11.75; Rh 1.90 3.58 11.13; Rh -1.90 3.58 11.13; Rh -3.80 -0.63 11.75; Rh 3.80 -0.63 11.75; Rh -5.70 1.19 -11.16; Rh 5.70 1.19 -11.16; Rh 0.00 5.38 11.75"}, "run_times": ["relaxations with the learned potential PET-MAD, which propose the guest's sites, 3 runs (108 to 152 atoms): 108 to 362 s each on 16 vCPUs (AMD EPYC).", "r²SCAN relaxation, 12 runs (108 to 152 atoms): 100 to 682 s each on 8 vCPUs (AMD EPYC).", "r²SCAN single point, with a search for lower electronic states, in the DFT code, 5 runs (108 to 152 atoms): 33 to 198 s each on one H200.", "PBEsol stresses of the perfect crystal, for its lattice, in the DFT code (1 atoms): 6 s on 16 vCPUs (AMD EPYC).", "PBEsol single point, with a search for lower electronic states, in the DFT code, 2 runs (108 atoms): 144 to 375 s each on 8 vCPUs (AMD EPYC).", "RPBE stresses of the perfect crystal, for its lattice, in the DFT code (1 atoms): 5 s on 16 vCPUs (AMD EPYC).", "RPBE single point, with a search for lower electronic states, in the DFT code, 2 runs (108 atoms): 247 to 387 s each on 8 vCPUs (AMD EPYC).", "r²SCAN single point, with a search for lower electronic states, in the DFT code, 7 runs (152 atoms): 1,071 to 3,318 s each on 16 vCPUs (AMD EPYC, Intel Xeon).", "PBEsol single point, with a search for lower electronic states, in the DFT code, 3 runs (152 atoms): 23 to 39 s each on one H200.", "PBEsol single point, with a search for lower electronic states, in the DFT code (152 atoms): 404 s on 16 vCPUs (AMD EPYC).", "RPBE single point, with a search for lower electronic states, in the DFT code, 3 runs (152 atoms): 25 to 37 s each on one H200.", "RPBE single point, with a search for lower electronic states, in the DFT code (152 atoms): 365 s on 16 vCPUs (AMD EPYC).", "r²SCAN relaxation (152 atoms): 291 s on 16 vCPUs (AMD EPYC).", "r²SCAN relaxation, 4 runs (152 atoms): 15 to 20 s each on one H200."]}